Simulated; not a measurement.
{"property": "local vibrational modes of a defect", "host": "zircon, ZrSiO₄", "formula": "ZrSiO4", "defect": "F on a site of O paired with an interstitial H", "symbol": "F_O–H_i", "charge": "0", "space_group_of_the_host": "I4_1/amd", "series": ["Local modes of an interstitial H paired with another defect, in zircon, ZrSiO₄", "Local modes of F_O–H_i in zircon, ZrSiO₄, by charge", "Local modes of F_O–H_i(0) across hosts"], "method": "Every value is calculated by DFT, and not measured, in the plane-wave PAW program VASP 6.6.1, and is in the meta-GGA r²SCAN unless it's under another method's name. The cell has 96 sites, on the lattice of r²SCAN in our DFT code, with one mean-value k-point, a cutoff of 500 eV and the PAW files F_GW_new, H_GW, O_GW_new, Si and Zr_sv_GW. Each run began with a rough one in PBEsol. The form and spin that it starts from were the lowest at this charge in HSE06, in a search of many sites, shapes and spins in our DFT code, on an earlier build, in which this charge is stable for some Fermi levels. That leaves out states whose carrier spreads into the host's bands. Such a search misses a lower form in about 4% of cases. r²SCAN relaxed that start, and moved each light atom (H#1 and F#2) by ±0.02 Å along three axes. The other force constants began as the perfect supercell's in r²SCAN, with guessed springs for new bonds. Those that a local mode needs were then calculated, by further moves along it, until at least 95% of it lay along calculated moves. That analysis is by our own code. To compare methods, the screened hybrid HSE06 and the GGAs PBEsol and RPBE were each set to relax the defect in that cell, and to move it there along the highest of those modes, up to three (only the highest of a degenerate set), allowing for a small change in their shape. All keep that one lattice. Each method's own would change its values. A stretch's anharmonic levels solve Schrödinger's equation on r²SCAN's curve along that mode alone. That leaves out its coupling to bends, rotation and the neighbours' own motion, which matters most for H between two atoms or in a strong hydrogen bond. There is no dispersion term, spin–orbit coupling, temperature or zero-point expansion of the lattice.", "lab_check": "For modes of H, r²SCAN passed a check against 43 measured lines, mostly stretches, in Si, Ge, III–V and II–VI compounds and oxides. Taking the anharmonic fundamental where one is given, it was 3.3% off on average and 12% at worst, and its changes between defects in one host were 15% off, with the right sign in all 61 that were over 3%. Ten of those stretches have only a harmonic value, which was 5% too high on average. With the same anharmonic shifts, HSE06 was about 4% off (mostly too high), PBEsol 6% (mostly too low) and RPBE 3%. For modes of heavier atoms, r²SCAN passed a check against 45 measured lines in semiconductors, with none in an oxide. It found no mode for one. Its harmonic values of the rest were 2.0% off on average and 9% at worst, and its changes between defects in one host were 8% off, with the right sign in 269 of the 270 that were over 3%. HSE06 was about 2% off, and PBEsol and RPBE 3 to 4% too low. Over both H and heavier atoms, 45 isotope shifts were 4.6% off. Most of the measured lines were read in abstracts, reviews and tables, and no mode in a gap of the host's bands was among them.", "known_error": "In 95 defects in oxides, nitrides and other crystals with wide gaps, a cell of about twice this size changed local modes by 0.5% on average and 2.6% at most, but for one that relaxed otherwise. A 2×2×2 k-mesh changed those of about 120 defects by 0.2% on average and 3% at most. Harder PAW files at 950 eV changed 115 defects' modes by 0.5% on average and 7% at most. Moving every atom changed three defects' by at most 0.2%. A mode near a band's edge can count as local in one cell and not in another, and one can be missed if it's weakly localised, above all in a gap, or if it lies mostly on a displaced neighbour. Under 1,000 cm⁻¹ HSE06's values, which come from its forces, are now and then rough. ", "definitions": "A local mode here lies outside the perfect crystal's phonon bands (over 1% above their top, or in a gap and 2.5% clear of them), and has at least 30% of its kinetic energy on the light atoms and their neighbours. The defect's other atoms may have modes of their own, which are given apart, and only where they were calculated and lie over 2% above the bands. The point group is that of the atoms within about 3 Å of the defect, to 0.05 Å. Modes that it makes degenerate are given as one, at their mean, since the cell's shape and its k-points can split them, and can lower the point group too. Wavenumbers are harmonic unless they're called anharmonic, and are for each element's commonest isotope. Whether a mode shows in infrared absorption or Raman scattering isn't calculated. A light atom's force constants and own wavenumbers are with every other atom held, along its three principal axes, and aren't lines of a spectrum. Its quartiles are those of the wavenumbers among which its kinetic energy along that axis is shared once all atoms move. Inside the host's bands these are rough, since they rest mostly on the perfect crystal's force constants, and are no sharp lines. A small v is a vacancy.", "structure_in_r²SCAN": {"shape": "One H lies between the sites, with 1 Si at 1.45 Å. One F lies 0.76 Å from a 3-fold site of O, with 1 H at 2.03 Å, 1 Si at 2.10 Å, 2 Zr at 2.21 to 2.25 Å and 6 O at 2.37 to 2.71 Å. Those two atoms are 2.03 Å apart.", "point_group": "C1", "atoms_Å": {"H#1": "0.000 0.000 0.000", "F#2": "1.765 -0.169 -0.988", "Si#3": "0.851 1.105 0.415", "Zr#4": "1.080 -2.257 -1.176", "Zr#5": "1.103 1.128 -2.703", "O#6": "1.018 -0.981 -3.090", "O#7": "3.208 1.252 -2.313", "O#8": "1.012 2.232 -0.763", "O#9": "3.163 -2.271 -1.579", "O#10": "-0.213 1.506 1.613", "O#11": "2.170 1.038 1.395"}, "largest_force_left_eV/Å": 0.007}, "electrons_in_r²SCAN": {"net_spin_μB": 0, "least_gap_within_one_spin_at_the_k_point_eV": 4.6, "energies_of_other_net_spins_above_it_unrelaxed_eV": {"2 μB": 4.94}}, "top_of_the_host's_phonon_bands_in_r²SCAN": "1104 cm⁻¹, from the force constants of a perfect cell of 180 sites. Those lack the long-range field of the longest longitudinal optical waves, which may lie higher, or in a gap. Without that field a gap among the optical bands can also close, and a mode in it then isn't listed.", "local_modes": [{"r²SCAN_wavenumber_cm⁻¹": 2345, "degeneracy": 1, "lies": "113% above the host's phonon bands", "motion": "It mainly stretches Si#3–H#1.", "shares_of_its_kinetic_energy": {"H#1": 0.97, "Si#3": 0.03}, "moves_for_a_longest_of_1": {"H#1": "-0.56 -0.78 -0.29"}, "changes_of_bonds_with_those_moves": {"H#1–Si#3": 1.03, "H#1–F#2": 0.28}, "direction_of_H#1's_move": "73° from the c axis", "isotopes_in_r²SCAN": [{"change": "D in place of H at H#1", "wavenumber_cm⁻¹": 1686, "shift_cm⁻¹": -659.0, "ratio_of_H's_to_D's": 1.391}, {"change": "³⁰Si in place of ²⁸Si at Si#3", "wavenumber_cm⁻¹": 2343, "shift_cm⁻¹": -2.4}], "anharmonic_in_r²SCAN": {"fundamental_cm⁻¹": 2285, "change_from_the_harmonic_%": -2.6, "first_overtone_cm⁻¹": 4511, "fundamental_with_D_cm⁻¹": 1655, "ratio_of_H's_to_D's": 1.381, "change_in_Si#3–H#1_in_Å_and_energy_in_eV": ["-0.309 1.537", "-0.155 0.298", "0.000 0.000", "0.155 0.190", "0.309 0.623", "0.464 1.171"]}, "by_method_cm⁻¹": {"r²SCAN": 2345, "HSE06": 2378, "PBEsol": 2203, "RPBE": 2283}, "methods'_range_as_%_of_their_mean": 7.6}, {"r²SCAN_wavenumber_cm⁻¹": 1371, "degeneracy": 1, "lies": "24% above the host's phonon bands", "motion": "H#1 moves across its bond to Si#3: a bend, or wag.", "shares_of_its_kinetic_energy": {"H#1": 0.96, "F#2": 0.02, "O#10": 0.02}, "moves_for_a_longest_of_1": {"H#1": "-0.72 0.29 0.63"}, "changes_of_bonds_with_those_moves": {"H#1–F#2": 0.99}, "direction_of_H#1's_move": "51° from the c axis", "isotopes_in_r²SCAN": [{"change": "D in place of H at H#1", "no_value": "It then mixes with other modes, or no longer counts as local."}, {"change": "¹⁸O in place of ¹⁶O at O#10", "wavenumber_cm⁻¹": 1370, "shift_cm⁻¹": -1.5}], "by_method_cm⁻¹": {"r²SCAN": 1371, "HSE06": 1366, "PBEsol": 1293, "RPBE": 1339}, "methods'_range_as_%_of_their_mean": 5.8}, {"r²SCAN_wavenumber_cm⁻¹": 840, "degeneracy": 1, "lies": "in the gap between the host's phonon bands, from 676 to 869 cm⁻¹", "shares_of_its_kinetic_energy": {"O#10": 0.24, "Si#3": 0.22, "H#1": 0.17, "O#11": 0.1}, "moves_for_a_longest_of_1": {"H#1": "-0.44 0.65 -0.62", "Si#3": "0.20 -0.08 0.04", "O#10": "-0.23 0.10 0.18", "O#11": "-0.16 0.03 -0.11"}, "changes_of_bonds_with_those_moves": {"H#1–F#2": 0.16}, "isotopes_in_r²SCAN": [{"change": "D in place of H at H#1", "wavenumber_cm⁻¹": 829, "shift_cm⁻¹": -11.1, "ratio_of_H's_to_D's": 1.013}], "by_method_cm⁻¹": {"r²SCAN": 840, "HSE06": 845, "PBEsol": 802, "RPBE": 816}, "methods'_range_as_%_of_their_mean": 5.2}, {"r²SCAN_wavenumber_cm⁻¹": 803, "degeneracy": 1, "lies": "in the gap between the host's phonon bands, from 676 to 869 cm⁻¹", "motion": "H#1 moves across its bond to Si#3: a bend, or wag.", "shares_of_its_kinetic_energy": {"H#1": 0.55, "O#11": 0.12, "Si#3": 0.1, "O#10": 0.09, "O#8": 0.04}, "moves_for_a_longest_of_1": {"H#1": "0.38 -0.53 0.76", "Si#3": "0.04 0.01 -0.07", "O#8": "0.03 0.06 -0.01", "O#10": "-0.03 0.00 0.10", "O#11": "-0.10 -0.02 -0.05"}, "direction_of_H#1's_move": "41° from the c axis", "isotopes_in_r²SCAN": [{"change": "D in place of H at H#1", "no_value": "It then mixes with other modes, or no longer counts as local."}]}], "light_atoms_in_r²SCAN": [{"atom": "H#1", "neighbours_Å": {"Si#3": 1.455}, "principal_axes": [{"axis": "-0.56 -0.78 -0.29", "force_constant_eV/Å²": 19.8, "own_wavenumber_cm⁻¹": 2309, "quartiles_cm⁻¹": [2350, 2350, 2350]}, {"axis": "-0.72 0.29 0.63", "force_constant_eV/Å²": 6.7, "own_wavenumber_cm⁻¹": 1344, "quartiles_cm⁻¹": [1370, 1370, 1370]}, {"axis": "0.40 -0.56 0.72", "force_constant_eV/Å²": 2.02, "own_wavenumber_cm⁻¹": 738, "quartiles_cm⁻¹": [800, 800, 800]}], "harmonic_zero_point_energy_saved_by_D_meV": 78}, {"atom": "F#2", "neighbours_Å": {"H#1": 2.03, "Si#3": 2.103, "Zr#4": 2.205, "Zr#5": 2.25, "O#6": 2.375, "O#7": 2.42, "O#8": 2.527, "O#9": 2.592}, "principal_axes": [{"axis": "0.74 0.32 -0.59", "force_constant_eV/Å²": 10.4, "own_wavenumber_cm⁻¹": 385, "quartiles_cm⁻¹": [200, 290, 410]}, {"axis": "-0.17 0.94 0.29", "force_constant_eV/Å²": 8.94, "own_wavenumber_cm⁻¹": 358, "quartiles_cm⁻¹": [240, 300, 400]}, {"axis": "-0.65 0.11 -0.75", "force_constant_eV/Å²": 7.02, "own_wavenumber_cm⁻¹": 317, "quartiles_cm⁻¹": [220, 280, 360]}]}], "bonds_by_method_Å": {"H#1–Si#3": {"r²SCAN": 1.455, "HSE06": 1.452, "PBEsol": 1.483, "RPBE": 1.467}, "F#2–H#1": {"r²SCAN": 2.03, "HSE06": 2.019, "PBEsol": 2.05, "RPBE": 2.05}}, "host_crystal": {"primitive_cell_Å": ["3.3114 3.3114 2.9940", "-3.3114 -3.3114 2.9940", "3.3114 -3.3114 -2.9940"], "supercell_matrices": {"96 sites": [[2, 0, 0], [0, 2, 0], [0, 0, 2]]}}, "run_times": ["r²SCAN relaxation, force constants and local modes, in VASP, in the small cell (97 atoms): 4,566 s on 16 vCPUs (AMD EPYC).", "HSE06 relaxation and displacements, in VASP, in the small cell (97 atoms): 6,411 s on 32 vCPUs (Intel Xeon).", "PBEsol relaxation and displacements, in VASP, in the small cell (97 atoms): 698 s on 16 vCPUs (AMD EPYC).", "RPBE relaxation and displacements, in VASP, in the small cell (97 atoms): 907 s on 16 vCPUs (Intel Xeon).", "r²SCAN single point at another spin, in VASP, in the small cell (97 atoms): 477 s on 16 vCPUs (AMD EPYC)."]}